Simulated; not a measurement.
{"series": "Local modes of B_i(+1) across hosts", "what_changes": "the host", "about": "These values are gathered from the members' own records, and the series may have further members that aren't given here. A pair of members is compared in the methods that have both. The methods disagree on it if two put it in opposite orders, each by more than any stated margin, and it's otherwise too close to tell if one is within that margin. Signs are counted likewise. A percentage is null where the mean size is within the margin. Agreement between methods doesn't show that they're right.", "quantities": [{"quantity": "the harmonic wavenumber of the highest local vibrational mode of the defect's light atoms and their neighbours, in cm⁻¹", "methods_and_checks": ["Plane-wave PAW DFT in VASP, by finite displacements, in cells of 64 to 224 sites. Each method relaxes the defect itself, on one fixed lattice. A mode counts as local only outside the host's phonon bands, so a defect with none may still vibrate faster than one whose mode lies in a gap between them. Another method's value is for the mode that is highest in r²SCAN, though it may not be that method's own highest. It's r²SCAN's value times their ratio, which may be from a smaller cell or fewer k-points. A small v is a vacancy. For modes of heavier atoms, r²SCAN passed a check against 45 measured lines in semiconductors, with none in an oxide. It found no mode for one. Its harmonic values of the rest were 2.0% off on average and 9% at worst, and its changes between defects in one host were 8% off, with the right sign in 269 of the 270 that were over 3%. HSE06 was about 2% off, and PBEsol and RPBE 3 to 4% too low."], "members": [{"member": "4H-SiC", "note": "In r²SCAN it lies in the gap between the host's phonon bands, from 627 to 740 cm⁻¹. It's mostly a motion of the atoms about the light ones.", "r²SCAN": 697.0, "HSE06": 707.0, "PBEsol": 695.0, "RPBE": 695.0}, {"member": "SiGe, ordered as zinc blende (the real alloy is random)", "note": "In r²SCAN it lies 68% above the host's phonon bands. The light atom with the largest share is B (87%), which is nearest to Si at 2.02 Å and Ge at 2.15 Å. Its form may be metastable in r²SCAN.", "r²SCAN": 697.0, "HSE06": 710.0, "PBEsol": 641.0, "RPBE": 646.0}, {"member": "cubic BN", "note": "In r²SCAN it lies 32% above the host's phonon bands. The light atom with the largest share is B (48%), which is nearest to N at 1.42 Å and B at 1.42 Å.", "r²SCAN": 1734.0, "HSE06": 1726.0, "PBEsol": 1674.0, "RPBE": 1690.0}, {"member": "diamond", "note": "In r²SCAN it lies 36% above the host's phonon bands. The light atom with the largest share is B (51%), which is nearest to C at 1.32 Å and C at 1.44 Å. Its form may be metastable in r²SCAN. It probably has at least one mode outside the host's bands that wasn't calculated, and so isn't listed.", "r²SCAN": 1834.0, "HSE06": 1832.0, "PBEsol": 1787.0, "RPBE": 1797.0}, {"member": "monoclinic HfO₂", "note": "In r²SCAN it lies 30% above the host's phonon bands. The light atom with the largest share is B (66%), which is nearest to O at 1.41 Å and O at 1.43 Å.", "r²SCAN": 1063.0, "HSE06": 1089.0, "PBEsol": 1038.0, "RPBE": 1043.0}, {"member": "silicon", "note": "In r²SCAN it lies 40% above the host's phonon bands. The light atom with the largest share is B (85%), which is nearest to Si at 2.02 Å and Si at 2.10 Å.", "r²SCAN": 725.0, "HSE06": 741.0, "PBEsol": 686.0, "RPBE": 691.0}, {"member": "α-quartz SiO₂", "note": "In r²SCAN it lies 31% above the host's phonon bands. The light atom with the largest share is B (64%), which is nearest to O at 1.30 Å and O at 1.31 Å. Its form may be metastable in r²SCAN.", "r²SCAN": 1601.0, "HSE06": 1620.0, "PBEsol": 1571.0, "RPBE": 1552.0}], "agreement": {"margin": 10.0, "all methods": {"on_each_member's_sign": {"agree": 7, "disagree": 0}, "on_each_pair's_order": {"agree": 19, "disagree": 0, "too_close_to_tell": 2}}, "HSE06 against r²SCAN": {"on_each_member's_sign": {"agree": 7, "disagree": 0}, "on_each_pair's_order": {"agree": 20, "disagree": 0, "too_close_to_tell": 1}, "mean_difference": 10.6, "mean_absolute_difference_as_percent_of_the_mean_size": 1.1, "mean_absolute_difference_in_changes_between_members_as_percent_of_their_mean_size": 2.4}, "PBEsol against r²SCAN": {"on_each_member's_sign": {"agree": 7, "disagree": 0}, "on_each_pair's_order": {"agree": 19, "disagree": 0, "too_close_to_tell": 2}, "mean_difference": -37.0, "mean_absolute_difference_as_percent_of_the_mean_size": 3.1, "mean_absolute_difference_in_changes_between_members_as_percent_of_their_mean_size": 4.0}, "RPBE against r²SCAN": {"on_each_member's_sign": {"agree": 7, "disagree": 0}, "on_each_pair's_order": {"agree": 19, "disagree": 0, "too_close_to_tell": 2}, "mean_difference": -33.9, "mean_absolute_difference_as_percent_of_the_mean_size": 2.8, "mean_absolute_difference_in_changes_between_members_as_percent_of_their_mean_size": 3.4}}}]}